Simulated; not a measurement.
{"film": "amorphous In–Ga oxide (In:Ga = 1:2)", "defect": "one added Cl", "series": "Added Cl atoms in amorphous In–Ga oxide (In:Ga = 1:2), from site to site", "method": "Plane-wave PAW DFT in our DFT code, at the one k-point (¼, ¼, ¼) and at the film's own fixed lattice. r²SCAN found the structures, with the middle of a smooth cutoff at 330 eV in the searches and then at 540 eV. HSE06, DD-PBE0 and HISS are single points at those structures, at 510 eV. DD-PBE0 has 1/ε∞ = 0.284 of exact exchange, by the film's calculated ε∞, and HISS is a double range-separated hybrid. An even number of electrons was relaxed without spin, and then tested for a lower magnetic state in r²SCAN, but not in the hybrids. \"HSE06, relaxed\" is no single point, but has each structure converged again in HSE06. At each charge DFT relaxed starting structures about the site. Where a first round of those gave a form of the wanted sort, with an even number of electrons, a learned potential proposed more. The lowest form of that sort was taken, which needn't be the lowest in the cell. Where hops were searched, it then settled, step by step, into any lower minimum that it reaches with its charge kept, either over less than 0.2 eV or, if that minimum is no hop away, by a way no higher than its lowest hop. The film wasn't annealed about it. Only the ion Cl⁻ was searched, between the film's atoms or in the place of an O that it pushes out. The first starts lay within about 3.5 Å of the chosen O, and were followed wherever they relaxed to. A hop moves the defect by over 1.5 Å, or changes which anions are bonded to each other. It keeps its charge all the way, and in r²SCAN has a barrier back of at least 0.15 eV. Ways on which the charge leaves for a band weren't aimed at, and don't count. A move of under 2.5 Å counts only if the ion both loses a metal and gains one. Changing places with an O was hardly searched. A hop may only cross the void that it's in, and leaving that can take several times as much, so the lowest doesn't show how mobile it is. A hop's barrier is r²SCAN's highest saddle over the start, with no zero-point energy or correction for images. Where it has several, those within 0.1 eV of that one were tested too, and some lower ones, as where its prefactor is large. Its rate adds the waiting time over any of them that lengthens the wait by a quarter or more in some method. An untested one may still be the slowest. A rate is along that one way, and counts no time in any minimum but the start. A hop's end may fall further. A single hop may be undone, so these aren't the activation energies of diffusion. Climbing-image nudged elastic bands (NEBs) ran towards the likeliest neighbouring minima. A saddle was sought at each hump, and any that converged was relaxed down both sides, until saddles, or NEBs with no hump, joined the two ends, or a few rounds had run. The lowest hops found are given, with each sort of end in turn. Rates are from harmonic transition-state theory with quantum modes and no thermal expansion, times Skodje and Truhlar's tunnelling factor for a parabolic barrier. A prefactor is one saddle's rate divided by exp(−barrier/kT), so it includes the zero-point energy, which the barrier leaves out. Every method's rate has r²SCAN's prefactor, in which any other mode within 15 cm⁻¹ of zero counts as 15. The modes are the whole cell's, at the lower cutoff. Structures and charges are r²SCAN's. A way that was still unjoined after a few rounds of NEBs was dropped, unless those put it under every joined hop, in which case more were run. In, Ga and Zn count as bonded to O, F or N within 2.65, 2.35 and 2.5 Å, and to Cl within 0.35 more. Two anions are bonded within 2.1 Å, or 2.3 with Cl. A metal's count of O leaves out an added O₂. Its bond to O is broken or made if it passes that length by 0.15 Å on both sides.", "film's_making": "The film is modelled by 8 cubic, periodic and stoichiometric cells of 180 atoms, with no surface and no hydrogen of their own. A learned potential cooled each from a melt, at 10 K/ps from 1,900 to 700 K, at no pressure. r²SCAN relaxed the cells to zero pressure, though a cube keeps a shear stress of about 1 GPa, and aged them: it put a vacancy (neutral, and +2) or a proton at each O, or a hydride beside each metal atom, relaxed, undid that and relaxed again, and kept any form that was over 0.04 eV lower with no O–O or metal–metal bond. A wider search can still find lower ones. A sputtered or ALD film isn't made so, and its structure may differ.", "known_errors": "At 14 sites of seven such defects in two compositions, r²SCAN's search was repeated with about twice the starts and paths. Two, of F and Cl in an O's place, found lower starts and hadn't ended. Of the others' 14 lowest barriers, eight stayed within 0.05 eV, and six fell, by 3 to 23%, so a lower hop is often missed. Converged again in cells four times as large, in r²SCAN at the lower cutoff, 13 barriers moved by 0.06 eV (root mean square; 4% of their mean), and one of them by about 20%. Another, which moves 26 atoms, didn't converge there. At the same structures, 94 r²SCAN barriers, none of them O₂'s, differed in VASP by 0.05 eV (root mean square; 4% of their mean), and the oxide ion's by 9%. Against the RPA at the same structures, 131 barriers of F, Cl, N₂ and the oxide ion differed by 8% in r²SCAN, 4% in HSE06, 5% in DD-PBE0 and 14% in HISS (root mean squares, over their mean of 1.3 eV). These defects' prefactors weren't tested, and nor was the harmonic approximation.", "lab_check": "We know of no measured barrier or rate that is surely this defect's, so these values are unchecked.", "cell": {"atoms": "In24 Ga48 O108", "side_Å": 13.02, "film's_density_g/cm³": 5.82}, "site": "cell 1, site 165, an O that was chosen at random, apart from its cell's others", "charges": [{"charge": "−1", "start": {"it_is": "a chloride ion", "its_anions": [{"atom": "Cl", "its_metals_(and_how_many_O_each_has)": "Ga at 2.46 Å (4 O), Ga at 2.47 Å (5 O), In at 2.88 Å (5 O)", "Bader_charge_e": -0.68}]}, "search": "21 relaxations at neighbouring places, 36 NEBs and 10 saddles, some of which may be the same", "hops": [{"hop": "Cl moves to another place", "its_move_Å": 1.64, "its_metals": {"kept": "Ga", "lost": "InGa", "gained": "Ga"}, "saddles_on_the_way": 2, "film's_change": {"furthest_move": "Cl by 1.64 Å", "move_over_0.5_Å": "1 Cl, 1 Ga, 6 O and 1 In", "bonds_broken": "2 In–O and 5 Ga–O", "bonds_made": "4 Ga–O"}, "saddle": {"its_unstable_mode_moves_most": "Ga", "its_anions": [{"atom": "Cl", "its_metals_(and_how_many_O_each_has)": "Ga at 2.45 Å (4 O), Ga at 2.51 Å (5 O)", "Bader_charge_e": -0.68}], "moving_O's_metals": "Ga at 1.88 Å (4 O), Ga at 2.06 Å (5 O), Ga at 2.13 Å (5 O), Ga at 2.31 Å (4 O)", "atoms_within_3.5_Å_of_the_moving_O_xyz": "O 0.00 0.00 0.00; Ga -1.47 -0.79 -0.86; Ga -1.34 0.94 1.26; Ga 1.33 1.66 0.16; Ga 1.54 -1.48 0.87; O 0.19 2.06 1.70; O 1.92 0.00 1.87; O -2.75 0.01 0.24; O 2.55 0.70 -0.97; O -0.92 -0.24 2.72; O -1.49 -2.55 -0.32; O 1.63 -2.63 -0.53; O -1.79 -0.42 -2.63; Cl -1.79 2.80 -0.36; Ga 0.72 0.96 3.15; O 1.17 -1.17 -2.96; O 0.91 3.14 -1.05", "imaginary_wavenumber_cm⁻¹": 123}, "end": {"it_is": "a chloride ion", "its_anions": [{"atom": "Cl", "its_metals_(and_how_many_O_each_has)": "Ga at 2.48 Å (5 O), Ga at 2.51 Å (4 O)", "Bader_charge_e": -0.7}]}, "end_over_the_start_eV": {"r²SCAN": 0.86, "HSE06": 0.76, "DD-PBE0": 0.76, "HISS": 0.74, "HSE06, relaxed": 0.76}, "barrier_eV": {"r²SCAN": 1.09, "HSE06": 1.07, "DD-PBE0": 1.09, "HISS": 1.19, "HSE06, relaxed": 1.07}, "barrier's_range_across_methods": {"eV": 0.12, "percent_of_their_mean": 11}, "zero-point_change_eV": -0.03, "rates": {"100 °C": {"prefactor_THz": 120.0, "log10_of_the_rate_per_second": {"r²SCAN": -0.6, "HSE06": -0.3, "DD-PBE0": -0.7, "HISS": -2.0, "HSE06, relaxed": -0.4}, "range_in_decades": 1.6}, "250 °C": {"prefactor_THz": 120.0, "log10_of_the_rate_per_second": {"r²SCAN": 3.6, "HSE06": 3.8, "DD-PBE0": 3.5, "HISS": 2.6, "HSE06, relaxed": 3.8}, "range_in_decades": 1.1}, "400 °C": {"prefactor_THz": 120.0, "log10_of_the_rate_per_second": {"r²SCAN": 5.9, "HSE06": 6.1, "DD-PBE0": 5.9, "HISS": 5.2, "HSE06, relaxed": 6.1}, "range_in_decades": 0.9}}}, {"hop": "Cl moves to another place", "its_move_Å": 3.59, "its_metals": {"kept": "none", "lost": "InGa2", "gained": "In2Ga"}, "saddles_on_the_way": 3, "film's_change": {"furthest_move": "Cl by 3.59 Å", "move_over_0.5_Å": "1 Cl, 6 O, 1 In and 1 Ga", "bonds_broken": "3 In–O and 3 Ga–O", "bonds_made": "1 In–O and 6 Ga–O"}, "saddle": {"its_unstable_mode_moves_most": "Cl", "its_anions": [{"atom": "Cl", "its_metals_(and_how_many_O_each_has)": "Ga at 2.34 Å (4 O), In at 2.44 Å (4 O)", "Bader_charge_e": -0.65}], "atoms_within_3.5_Å_of_the_moving_Cl_xyz": "Cl 0.00 0.00 0.00; Ga -0.47 -1.34 -1.86; In 0.25 2.42 0.20; O -0.64 -2.58 -0.47; O 2.05 -1.42 1.53; O -0.85 2.33 -1.58; O 0.53 1.85 2.27; Ga 0.73 -2.77 0.93; O -0.41 -1.96 2.35; O 0.22 -0.01 -3.16; In 1.53 -0.02 2.89; O 2.19 2.43 -0.50; O -2.12 -0.84 -2.57", "imaginary_wavenumber_cm⁻¹": 67}, "end": {"it_is": "a chloride ion", "its_anions": [{"atom": "Cl", "its_metals_(and_how_many_O_each_has)": "Ga at 2.35 Å (4 O), In at 2.55 Å (4 O), In at 2.66 Å (5 O)", "Bader_charge_e": -0.65}]}, "end_over_the_start_eV": {"r²SCAN": 1.93, "HSE06": 1.95, "DD-PBE0": 1.98, "HISS": 2.09, "HSE06, relaxed": 1.93}, "barrier_eV": {"r²SCAN": 2.19, "HSE06": 2.23, "DD-PBE0": 2.26, "HISS": 2.38, "HSE06, relaxed": 2.23}, "barrier's_range_across_methods": {"eV": 0.19, "percent_of_their_mean": 8}, "zero-point_change_eV": -0.02, "rates": {"100 °C": {"prefactor_THz": 39.0, "log10_of_the_rate_per_second": {"r²SCAN": -16.0, "HSE06": -16.5, "DD-PBE0": -16.9, "HISS": -18.5, "HSE06, relaxed": -16.5}, "range_in_decades": 2.5}, "250 °C": {"prefactor_THz": 38.0, "log10_of_the_rate_per_second": {"r²SCAN": -7.5, "HSE06": -7.9, "DD-PBE0": -8.2, "HISS": -9.3, "HSE06, relaxed": -7.9}, "range_in_decades": 1.8}, "400 °C": {"prefactor_THz": 37.0, "log10_of_the_rate_per_second": {"r²SCAN": -2.8, "HSE06": -3.1, "DD-PBE0": -3.4, "HISS": -4.2, "HSE06, relaxed": -3.1}, "range_in_decades": 1.4}}}], "barriers_of_the_other_hops_that_were_found,_in_r²SCAN_at_the_lower_cutoff_eV": [2.37]}], "note_on_the_runs": "A run of rough relaxations has up to four, with the time of all and the steps of the longest.", "run_times": ["rough r²SCAN relaxations of a search, in our DFT code, 6 runs (181 atoms): 926 to 2,942 s each on 4 vCPUs (Intel Xeon).", "rough r²SCAN bands, with their saddles and descents, in our DFT code, 36 runs (181 atoms): 447 to 4,724 s each on 4 vCPUs (AMD EPYC, Intel Xeon).", "r²SCAN saddle search and single point, in our DFT code, 2 runs (181 atoms): 617 to 969 s each on 8 vCPUs (Intel Xeon).", "single points in HSE06, DD-PBE0, HISS, with the search for lower states, in our DFT code, 4 runs (181 atoms): 40 to 49 s each on one H100.", "HSE06 saddle search and single point, in our DFT code, 2 runs (181 atoms): 33 to 39 s each on one H100.", "r²SCAN relaxation and single point, in our DFT code, 2 runs (181 atoms): 494 to 771 s each on 8 vCPUs (Intel Xeon).", "HSE06 relaxation and single point, in our DFT code, 2 runs (181 atoms): 26 to 29 s each on one H100.", "the whole cell's rough r²SCAN force constants, by finite differences, in our DFT code, 3 runs (181 atoms): 214 to 246 s each on one H100."]}